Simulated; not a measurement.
{"title": "Native point defects in IrAl", "crystal": {"formula": "IrAl", "structure": "CsCl type", "space group": "Pm-3m (221)", "note": "A pair of far-apart vacancies, one of each element, forms for about nothing in this crystal. ", "r²SCAN conventional cell's edges in Å, and its angles": [2.994, 2.994, 2.994, 90.0, 90.0, 90.0]}, "method": "Plane-wave PAW DFT in our DFT code, in a periodic cell of 108 sites, at the perfect crystal's lattice at 0 K, with no spin–orbit coupling or zero-point energy. The learned potential PET-MAD proposed the starting structures, and gives none of the values. Structures and vibrations are r²SCAN's, without spin, with 0.25 eV of Gaussian smearing and k-points about 0.25 Å⁻¹ apart. Energies are single points on an interpolated mesh that is three times as fine, extrapolated from 0.15 eV of smearing to none, each with a search for lower electronic and magnetic states at 0.35 Å⁻¹. PBEsol and RPBE take those structures, scaled to their own volumes of the crystal. The smooth cutoff's middle is 570 eV in r²SCAN and 360 eV in the others. Each energy is corrected to zero pressure, by r²SCAN's stress and bulk modulus. The vibrations of 1 higher form were run separately, in 4 minutes on an H100, and aren't among its listed runs.", "lab_check": "This method missed its lab check. The main method differed from the measured values of 12 energies of vacancies' formation and migration by 12% on average; 5 elements' activation energies of self-diffusion by 3% on average; 5 elements' diffusion coefficients at high temperatures by a factor of 6.9 on average (all too low); 7 tracers' activation energies in compounds by 27% on average (5 too high); and 4 tracers' diffusion coefficients in compounds by a factor of 110 on average (all too low). Those are in Al, Co, Cu, Mo, MoSi2, Ni2Si, Ni3Al, NiAl, TiAl and W, and we found no firm value for Ru, Rh or Ir. Only the compounds' tracers were outside our limits. Compounds were taken as exactly stoichiometric, though a slight excess of one element can move their energies by more than these misses.", "our_tests": "In r²SCAN, in five or six crystals of high symmetry, cells of over twice the size moved 24 single defects' formation energies by 2% on average (0.13 eV at most), and 10 vacancies' barriers by 2% (0.08 eV). One of those cells' 9 searches for an interstitial missed its lowest form, by 0.2 eV. Denser k-points moved such energies by under 1% on average, and prefactors by up to threefold. A second search, on another potential, repeated 20 of 20 defects' barriers, and VASP's single points differed on 13 by under 1% on average (0.04 eV at most). A search can still miss a lower form or route. ", "about": "Defects are dilute and in equilibrium, which a real film may be far from at 400 °C or less. All methods take their entropies from r²SCAN's classical harmonic vibrations, with any under 1.0 THz raised to that, and with an even thermal expansion to first order. Electrons' and spins' entropies are left out. A compound's formation energies are effective ones: the slope of the Arrhenius plot of a defect's number at 300 °C, at a fixed composition, which is about zero for the defect that holds an excess. An excess of either element is held in solution, though a real crystal may shed it as another phase. Lengths are in Å, volumes in Å³, charges in e and moments in μB. Bader charges are rough, and are left out where the program found their basins unstable.", "search": "Each unlike site's vacancy or antisite was shaken, and an extra atom was tried in the holes and as dumbbells. DFT relaxed the lowest few of each. A compound's vacancy may fall lower by taking in an atom of the other element, which isn't sought here.", "supercell": [[8.9808, 8.9808, 0.0], [8.9808, 0.0, 8.9808], [8.9808, -8.9808, 0.0]], "perfect crystal, in r²SCAN": {"Al": {"mean Bader charge": 2.33, "mean Bader volume": 4.0}, "Ir": {"mean Bader charge": -2.33, "mean Bader volume": 22.9}}, "sets of far-apart defects that keep the composition, eV": {"the vacancies of one formula unit": {"r²SCAN": -0.21, "PBEsol": 0.23, "RPBE": -0.05}, "one antisite of each kind": {"r²SCAN": 6.11, "PBEsol": 5.73, "RPBE": 5.47}, "Ir's vacancy and interstitial": {"r²SCAN": 8.17, "PBEsol": 7.95, "RPBE": 7.2}, "Al's vacancy and interstitial": {"r²SCAN": 8.8, "PBEsol": 8.72, "RPBE": 7.91}}, "defects": [{"defect": "Al vacancy", "stoichiometric": {"effective formation energy, eV": {"PBEsol": 0.12}}, "0.2 at.% more Al": {"effective formation energy, eV": {"PBEsol": 0.23}}, "0.2 at.% more Ir": {"effective formation energy, eV": {"PBEsol": 0.01}, "log10 of its share of the sites at 400 °C": {"PBEsol": -2.4}}, "r²SCAN relaxation volume": -7.4, "in r²SCAN": {"parts": [{"part": "Al vacancy", "neighbours": {"Ir": "8 at 2.60", "Al": "6 at 2.93"}, "neighbours in the perfect cell": {"Ir": "8 at 2.59", "Al": "6 at 2.99"}, "neighbours' mean Bader charges": {"Ir": -2.16, "Al": 2.3}}]}, "structure": {"elements, in order": "Al53Ir54", "positions": [[4.478, -1.4843, 1.4967], [4.4258, 1.497, 1.497], [13.4589, -7.484, 4.4782], [13.4591, -4.5026, 1.4969], [7.4964, -4.5028, 1.4966], [7.4827, -1.4981, 1.4966], [7.4829, -1.4978, 4.4913], [7.4806, 1.4968, 1.4968], [7.4827, 1.4968, 4.4916], [16.4771, -7.484, 7.4963], [7.4827, 4.4917, 1.4968], [16.4637, -4.4894, 4.4916], [16.4771, -1.4845, 1.4969], [10.4778, -4.5551, 1.4969], [10.4775, -4.5026, 4.4782], [10.4776, -1.5002, 1.4968], [10.4775, -1.498, 4.4916], [10.4777, -1.4844, 7.4963], [10.4775, 1.4968, 1.4967], [10.4776, 1.4967, 4.4936], [10.4779, 1.4969, 7.5485], [10.4775, 4.4939, 1.4967], [10.4776, 4.4916, 4.4916], [19.4585, -4.5027, 7.4963], [10.4776, 7.5488, 1.4967], [19.4585, -1.4847, 4.4784], [13.4539, -4.5076, 4.4734], [13.4722, -4.4895, 7.4831], [13.4724, -1.4981, 1.4968], [13.4721, -1.4979, 4.4915], [13.4539, -1.4795, 7.5013], [13.4745, 1.4967, 1.4968], [13.4725, 1.4969, 4.4915], [13.4592, 1.4969, 7.4961], [13.4724, 4.4916, 1.4967], [13.4722, 4.4914, 4.4911], [13.4541, 4.4733, 7.5011], [13.454, 7.5012, 4.4732], [22.453, -1.4978, 7.4829], [16.4821, -4.5079, 7.5014], [16.4819, -1.4798, 4.4735], [16.4637, -1.4979, 7.483], [16.5296, 1.4965, 1.497], [16.477, 1.4968, 4.4781], [16.4635, 1.4968, 7.4827], [16.482, 4.4733, 4.473], [16.4637, 4.4916, 7.4829], [16.482, 7.5013, 7.5012], [19.4584, -1.4982, 7.4828], [19.4583, 1.497, 4.4259], [19.4583, 1.4968, 7.4806], [19.4583, 4.4917, 7.4828], [22.4531, 1.4968, 7.4828], [-0.0039, -0.0038, -0.004], [2.9895, -3.0006, 0.0041], [2.9978, -0.0032, -0.0039], [2.9974, -0.004, 2.9977], [2.998, 2.9978, -0.0041], [5.9801, -5.9915, 0.0042], [5.9871, -2.9938, 0.0005], [5.9871, -2.9936, 2.993], [5.9944, 0.0041, 0.0041], [5.9943, 0.0041, 2.9895], [5.9872, 0.0005, 5.9872], [5.9945, 2.9895, 0.004], [5.9942, 2.9895, 2.9896], [5.9872, 5.9874, 0.0004], [8.9777, -5.9838, -0.0037], [8.9766, -5.9832, 2.9973], [8.9849, -2.9866, 0.0041], [8.9849, -2.9865, 2.9894], [8.9812, -2.9936, 5.9872], [8.9826, 0.0018, 0.0018], [8.9825, 0.0018, 2.9917], [8.9849, 0.0041, 5.98], [8.9826, 2.9919, 0.0018], [8.9825, 2.9918, 2.9918], [8.9849, 2.9893, 5.98], [8.985, 5.9802, 0.004], [8.9848, 5.98, 2.9895], [11.9783, -5.9833, 2.9977], [11.9701, -5.9913, 5.9944], [11.9703, -2.9865, 0.0041], [11.9703, -2.9865, 2.9896], [11.9739, -2.9936, 5.9873], [11.9726, 0.0017, 0.0019], [11.9726, 0.0018, 2.9918], [11.9703, 0.0041, 5.98], [11.9725, 2.9918, 0.0017], [11.9726, 2.9918, 2.9916], [11.9703, 2.9895, 5.9799], [11.9702, 5.9801, 2.9894], [11.9739, 5.9871, 5.9871], [14.968, -5.9877, 5.9873], [14.9679, -2.9937, 2.9932], [14.9679, -2.9937, 5.9873], [14.9609, 0.0042, 0.0042], [14.9609, 0.0039, 2.9896], [14.9678, 0.0005, 5.9871], [14.9609, 2.9894, 2.9893], [14.968, 2.9932, 5.987], [14.9679, 5.9872, 5.9871], [17.962, -2.9938, 5.9873], [17.9579, -0.0043, 2.9983], [17.9656, 0.0041, 5.9945], [17.9655, 2.9896, 5.9943], [20.9511, 0.004, 5.9944]]}}, {"defect": "Ir vacancy", "stoichiometric": {"effective formation energy, eV": {"PBEsol": 0.12}}, "0.2 at.% more Al": {"effective formation energy, eV": {"PBEsol": 0.01}, "log10 of its share of the sites at 400 °C": {"PBEsol": -2.4}}, "0.2 at.% more Ir": {"effective formation energy, eV": {"PBEsol": 0.23}}, "r²SCAN relaxation volume": -5.8, "in r²SCAN": {"parts": [{"part": "Ir vacancy", "neighbours": {"Al": "8 at 2.46", "Ir": "6 at 3.02"}, "neighbours in the perfect cell": {"Al": "8 at 2.59", "Ir": "6 at 2.99"}, "neighbours' mean Bader charges": {"Al": 2.27, "Ir": -2.91}}]}, "structure": {"elements, in order": "Al54Ir53", "positions": [[10.3993, -7.5624, 1.4184], [4.485, -1.495, 1.495], [4.485, 1.4949, 1.4949], [13.4712, -7.4865, 4.4904], [13.4712, -4.4904, 1.4942], [7.4859, -4.4958, 1.4949], [7.486, -1.4948, 1.4948], [7.4859, -1.495, 4.4959], [7.486, 1.4948, 1.4948], [7.4859, 1.495, 4.4958], [16.5432, -7.5624, 7.5623], [7.4859, 4.4958, 1.4949], [16.4674, -4.4904, 4.4904], [16.5431, -1.4184, 1.4185], [10.4758, -4.4959, 1.4949], [10.4751, -4.4904, 4.4904], [10.4756, -1.4948, 1.4948], [10.4758, -1.4949, 4.4959], [10.3993, -1.4184, 7.5623], [10.4756, 1.4948, 1.4948], [10.4758, 1.495, 4.4959], [10.3993, 1.4185, 7.5624], [10.4758, 4.4959, 1.4949], [10.4751, 4.4904, 4.4904], [19.4566, -4.4959, 7.4858], [10.3993, 7.5624, 1.4185], [19.4566, -1.4949, 4.4849], [13.4713, -4.4904, 4.4904], [13.4712, -4.4904, 7.4865], [13.4767, -1.495, 1.495], [13.4712, -1.4943, 4.4904], [13.4658, -1.4949, 7.4858], [13.4767, 1.495, 1.4949], [13.4712, 1.4943, 4.4904], [13.4657, 1.495, 7.4858], [13.4713, 4.4904, 1.4943], [13.4712, 4.4904, 4.4904], [13.4712, 4.4904, 7.4865], [13.4712, 7.4865, 4.4904], [22.4575, -1.4949, 7.4858], [16.4666, -4.4959, 7.4858], [16.4666, -1.4949, 4.4849], [16.4668, -1.4948, 7.486], [16.5432, 1.4184, 1.4184], [16.4667, 1.495, 4.4849], [16.4668, 1.4948, 7.486], [16.4673, 4.4904, 4.4904], [16.4667, 4.4959, 7.4858], [16.5431, 7.5624, 7.5623], [19.4564, -1.4948, 7.486], [19.4566, 1.495, 4.4849], [19.4565, 1.4948, 7.486], [19.4566, 4.4959, 7.4858], [22.4575, 1.495, 7.4858], [2.991, -2.9909, 0.0], [3.0184, 0.0, 0.0], [2.991, 0.0, 2.9909], [2.9909, 2.9909, 0.0], [5.99, -5.9899, 0.0], [5.9869, -2.9939, 0.0], [5.9881, -2.9928, 2.9928], [6.0052, 0.0, 0.0], [5.9869, 0.0, 2.9939], [5.9899, 0.0, 5.9899], [5.9869, 2.994, 0.0], [5.988, 2.9928, 2.9927], [5.9899, 5.9899, 0.0], [8.9808, -5.9625, 0.0], [8.9808, -5.9899, 2.9909], [8.9808, -2.9756, 0.0], [8.9808, -2.994, 2.9939], [8.9808, -2.9909, 5.9899], [8.9808, 0.0001, 0.0], [8.9809, 0.0, 2.9756], [8.9808, 0.0, 5.9624], [8.9809, 2.9757, -0.0001], [8.9809, 2.9939, 2.9939], [8.9808, 2.9909, 5.9899], [8.9808, 5.9625, 0.0], [8.9808, 5.9899, 2.9909], [11.9664, -5.9952, 2.9855], [11.9736, -5.988, 5.988], [11.9747, -2.9939, 0.0], [11.9736, -2.9928, 2.9928], [11.9664, -2.9856, 5.9952], [11.9565, 0.0, 0.0], [11.9748, 0.0, 2.994], [11.9717, 0.0, 5.9899], [11.9748, 2.994, 0.0], [11.9737, 2.9928, 2.9928], [11.9664, 2.9856, 5.9952], [11.9664, 5.9952, 2.9856], [11.9736, 5.988, 5.988], [14.9761, -5.9952, 5.9952], [14.976, -2.9856, 2.9856], [14.9688, -2.9928, 5.988], [14.9432, 0.0, 0.0], [14.9707, 0.0, 2.9909], [14.9676, 0.0, 5.9868], [14.9761, 2.9856, 2.9856], [14.9688, 2.9928, 5.988], [14.976, 5.9952, 5.9952], [17.9616, -2.9939, 5.9868], [17.9616, 0.0, 3.0184], [17.9616, 0.0, 6.0051], [17.9616, 2.994, 5.9868], [20.9556, 0.0, 5.9868]]}}, {"defect": "Al on Ir's site", "stoichiometric": {"effective formation energy, eV": {"PBEsol": 3.01}, "log10 of its share of the sites at 400 °C": {"PBEsol": -22.9}}, "0.2 at.% more Al": {"effective formation energy, eV": {"PBEsol": 2.79}}, "0.2 at.% more Ir": {"effective formation energy, eV": {"PBEsol": 3.23}}, "r²SCAN relaxation volume": 2.6, "in r²SCAN": {"parts": [{"part": "Al on Ir's site", "neighbours": {"Al": "8 at 2.64", "Ir": "6 at 2.94"}, "Bader charge": 1.6, "Bader volume": 7.3}]}, "structure": {"elements, in order": "Al55Ir53", "positions": [[10.5062, -7.4555, 1.5248], [4.4895, -1.4916, 1.4913], [4.4896, 1.4916, 1.4914], [13.4713, -7.4849, 4.4903], [13.4713, -4.4905, 1.4959], [7.4893, -4.4912, 1.4915], [7.4857, -1.4951, 1.4951], [7.4895, -1.4916, 4.4911], [7.4857, 1.4952, 1.495], [7.4893, 1.4915, 4.4911], [16.4374, -7.4566, 7.4564], [7.4893, 4.4912, 1.4914], [16.4657, -4.4905, 4.4904], [16.4365, -1.5252, 1.5248], [10.4725, -4.4911, 1.4915], [10.4768, -4.4902, 4.4905], [10.476, -1.4951, 1.4951], [10.4724, -1.4915, 4.4911], [10.5041, -1.5233, 7.4569], [10.476, 1.4952, 1.495], [10.4724, 1.4915, 4.4911], [10.5048, 1.5238, 7.4567], [10.4724, 4.4913, 1.4913], [10.4768, 4.4903, 4.4905], [19.4531, -4.4913, 7.4893], [10.5054, 7.456, 1.5245], [19.4531, -1.4915, 4.4893], [13.4712, -4.4903, 4.4907], [13.4712, -4.4903, 7.4846], [13.4721, -1.4916, 1.4913], [13.4712, -1.4959, 4.4904], [13.4703, -1.4914, 7.4892], [13.4721, 1.4915, 1.4914], [13.4711, 1.4959, 4.4904], [13.4704, 1.4914, 7.4891], [13.4712, 4.4905, 1.4959], [13.4711, 4.4905, 4.4906], [13.4712, 4.4904, 7.4846], [13.4714, 7.4849, 4.4903], [22.4531, -1.4915, 7.4892], [16.4703, -4.4913, 7.4892], [16.4704, -1.4915, 4.4893], [16.4665, -1.4952, 7.4855], [16.4363, 1.5259, 1.5251], [16.4702, 1.4915, 4.4893], [16.4664, 1.4952, 7.4856], [16.4656, 4.4906, 4.4905], [16.4702, 4.4913, 7.4892], [16.438, 7.457, 7.4567], [19.4568, -1.4952, 7.4855], [19.4532, 1.4914, 4.4893], [19.4569, 1.4951, 7.4856], [19.4531, 4.4914, 7.4892], [22.453, 1.4914, 7.4892], [-0.0007, 0.0011, 0.0026], [3.0009, -3.001, -0.0002], [2.9425, 0.0, 0.0001], [3.001, -0.0001, 3.0008], [3.001, 3.001, -0.0002], [5.9799, -5.9798, -0.0002], [5.9895, -2.9915, -0.0001], [5.9886, -2.9921, 2.9921], [5.9862, 0.0, -0.0001], [5.9896, 0.0, 2.9911], [5.9799, 0.0, 5.9798], [5.9895, 2.9913, -0.0001], [5.9886, 2.9921, 2.9921], [5.9798, 5.9796, -0.0002], [8.9809, -6.0384, 0.0002], [8.9809, -5.9796, 3.0011], [8.9809, -2.9944, -0.0001], [8.9809, -2.9914, 2.9912], [8.9809, -3.001, 5.9797], [8.9809, 0.0, -0.0003], [8.9809, 0.0, 2.9941], [8.9808, 0.0001, 6.0371], [8.9809, 2.9943, -0.0001], [8.9808, 2.9914, 2.9913], [8.9809, 3.0008, 5.98], [8.9807, 6.038, 0.0], [8.9809, 5.9797, 3.0009], [11.981, -5.9806, 3.0002], [11.9729, -5.9886, 5.9886], [11.9723, -2.9914, -0.0001], [11.973, -2.9921, 2.9922], [11.9807, -2.9997, 5.981], [11.9756, -0.0001, -0.0001], [11.9722, 0.0, 2.9911], [11.9817, 0.0, 5.9798], [11.9723, 2.9913, -0.0001], [11.9729, 2.9922, 2.9921], [11.9807, 2.9999, 5.9809], [11.9809, 5.9807, 3.0001], [11.9729, 5.9886, 5.9886], [14.9617, -5.9809, 5.9808], [14.9615, -3.0001, 3.0001], [14.9695, -2.9921, 5.9886], [15.0198, -0.0001, -0.0001], [14.9606, 0.0, 3.0009], [14.9704, 0.0, 5.9893], [14.9614, 3.0003, 3.0002], [14.9694, 2.9922, 5.9886], [14.9617, 5.981, 5.9809], [17.9616, -2.9914, 5.9893], [17.9617, 0.0002, 2.9408], [17.9617, 0.0, 5.9858], [17.9616, 2.9913, 5.9894], [20.9532, 0.0, 5.9892]]}}, {"defect": "Ir on Al's site", "stoichiometric": {"effective formation energy, eV": {"PBEsol": 2.72}, "log10 of its share of the sites at 400 °C": {"PBEsol": -16.9}}, "0.2 at.% more Al": {"effective formation energy, eV": {"PBEsol": 2.94}}, "0.2 at.% more Ir": {"effective formation energy, eV": {"PBEsol": 2.5}}, "r²SCAN relaxation volume": 4.0, "in r²SCAN": {"parts": [{"part": "Ir on Al's site", "neighbours": {"Ir": "8 at 2.67", "Al": "6 at 2.94"}, "Bader charge": -0.47, "Bader volume": 15.7}]}, "structure": {"elements, in order": "Al53Ir55", "positions": [[4.4951, -1.5012, 1.4967], [4.4394, 1.4967, 1.4969], [13.4774, -7.484, 4.497], [13.4759, -4.4862, 1.4966], [7.4792, -4.486, 1.4967], [7.4863, -1.4948, 1.4967], [7.4876, -1.4936, 4.4862], [7.4809, 1.4966, 1.4967], [7.4864, 1.4968, 4.4875], [16.4585, -7.4838, 7.4771], [7.4865, 4.4884, 1.4968], [16.4684, -4.4936, 4.4862], [16.4607, -1.5006, 1.4968], [10.4777, -4.544, 1.497], [10.4776, -4.4852, 4.4963], [10.4775, -1.5005, 1.4967], [10.4776, -1.4947, 4.4875], [10.4777, -1.5017, 7.4781], [10.4774, 1.4966, 1.4966], [10.4775, 1.4966, 4.4927], [10.4776, 1.4963, 7.5314], [10.4776, 4.4938, 1.4968], [10.4777, 4.4883, 4.4875], [19.4585, -4.4851, 7.4779], [10.477, 7.5383, 1.4964], [19.4585, -1.5022, 4.4967], [13.4787, -4.4829, 4.4977], [13.4675, -4.4936, 7.4881], [13.4688, -1.4946, 1.4968], [13.4676, -1.4936, 4.4862], [13.4788, -1.5044, 7.4765], [13.4742, 1.4966, 1.4967], [13.4689, 1.4968, 4.4875], [13.4776, 1.497, 7.4772], [13.4687, 4.4883, 1.4968], [13.4675, 4.4872, 4.486], [13.4788, 4.498, 7.4766], [13.4789, 7.4764, 4.498], [22.4485, -1.4935, 7.488], [16.4572, -4.4828, 7.4764], [16.4571, -1.5046, 4.4981], [16.4684, -1.4936, 7.488], [16.5164, 1.496, 1.4971], [16.4586, 1.4969, 4.4972], [16.467, 1.4967, 7.4866], [16.4574, 4.4981, 4.4979], [16.4684, 4.4873, 7.488], [16.4573, 7.4764, 7.4764], [19.4584, -1.4949, 7.4867], [19.4583, 1.4969, 4.4426], [19.4582, 1.4966, 7.4816], [19.4585, 4.4884, 7.4868], [22.4497, 1.4967, 7.4868], [-0.0419, -0.0393, -0.0453], [2.9922, -3.0038, 0.0014], [3.0356, -0.0398, -0.0441], [3.0353, -0.0399, 3.0377], [3.0352, 3.0332, -0.0444], [5.976, -5.9882, 0.0011], [5.9872, -2.9936, 0.0004], [5.9873, -2.9936, 2.9931], [5.9987, 0.0009, 0.0009], [5.9982, 0.0009, 2.9926], [5.9873, 0.0, 5.9872], [5.9986, 2.9925, 0.0011], [5.9986, 2.9926, 2.9925], [5.9873, 5.9873, 0.0006], [8.9388, -5.9474, -0.0441], [8.939, -5.9469, 3.0377], [8.982, -2.9836, 0.0012], [8.982, -2.9832, 2.9923], [8.9812, -2.9936, 5.9872], [8.9841, 0.0029, 0.0038], [8.9839, 0.003, 2.9895], [8.9813, 0.0005, 5.9739], [8.9841, 2.9905, 0.0034], [8.9841, 2.9904, 2.9898], [8.9815, 2.993, 5.9747], [8.9822, 5.977, 0.0014], [8.9822, 5.9768, 2.9924], [12.0161, -5.9472, 3.0376], [11.9736, -5.9881, 5.9999], [11.9731, -2.9834, 0.0012], [11.9732, -2.9831, 2.9922], [11.9742, -2.9936, 5.9871], [11.9708, 0.003, 0.0036], [11.971, 0.003, 2.9898], [11.9739, 0.0007, 5.9746], [11.971, 2.9905, 0.0037], [11.9708, 2.9903, 2.9898], [11.9738, 2.993, 5.9746], [11.9731, 5.9769, 2.9922], [11.9744, 5.9871, 5.9872], [14.968, -5.9872, 5.9871], [14.9681, -2.9936, 2.993], [14.968, -2.9936, 5.9872], [14.9566, 0.001, 0.001], [14.9569, 0.001, 2.9927], [14.968, 0.0, 5.9872], [14.9566, 2.9926, 2.9925], [14.9681, 2.9938, 5.9871], [14.9681, 5.9873, 5.9872], [17.9618, -2.9937, 5.9872], [17.9202, -0.0399, 3.0385], [17.9622, 0.0005, 6.0002], [17.9623, 2.9928, 5.9996], [20.9545, 0.0006, 5.9997], [10.477, -7.4843, 1.4969]]}}, {"defect": "Al interstitial", "stoichiometric": {"effective formation energy, eV": {"PBEsol": 8.61}, "log10 of its share of the sites at 400 °C": {"PBEsol": -58.8}}, "0.2 at.% more Al": {"effective formation energy, eV": {"PBEsol": 8.5}, "log10 of its share of the sites at 400 °C": {"PBEsol": -58.1}}, "0.2 at.% more Ir": {"effective formation energy, eV": {"PBEsol": 8.72}, "log10 of its share of the sites at 400 °C": {"PBEsol": -59.5}}, "r²SCAN relaxation volume": 27.5, "in r²SCAN": {"parts": [{"part": "Al interstitial", "neighbours": {"Ir": "1 at 2.14, 2 at 2.41", "Al": "2 at 2.30, 4 at 2.71"}, "Bader charge": 2.06, "Bader volume": 4.5}], "dumbbell": "Al and Ir share Ir's site, 2.14 Å apart along about ⟨110⟩.", "other atoms far off any site, with that distance": [["Ir", 1.14]]}, "structure": {"elements, in order": "Al55Ir54", "positions": [[10.6897, -7.272, 1.8114], [4.4834, -1.482, 1.4674], [4.5283, 1.5164, 1.5085], [13.4747, -7.4827, 4.4968], [13.4937, -4.468, 1.4806], [7.4989, -4.4975, 1.4674], [7.4884, -1.4925, 1.4807], [7.4938, -1.487, 4.4403], [7.4879, 1.4862, 1.4984], [7.4913, 1.4873, 4.5005], [16.4729, -7.5753, 7.5524], [7.4793, 4.4579, 1.5103], [16.4631, -4.4982, 4.5207], [16.3109, -1.6508, 1.8788], [10.4973, -4.4526, 1.5085], [10.479, -4.4871, 4.4967], [10.4671, -1.493, 1.4984], [10.4682, -1.4896, 4.5005], [10.3864, -1.4887, 7.5525], [10.462, 1.4812, 1.4882], [10.4776, 1.4968, 4.4555], [10.6907, 1.7098, 7.1685], [10.4822, 4.4549, 1.5003], [10.4791, 4.4939, 4.484], [19.4782, -4.4524, 7.4723], [10.3861, 7.4926, 1.4281], [19.4491, -1.4896, 4.4803], [13.4794, -4.4823, 4.6042], [13.4739, -4.4877, 7.5076], [13.4388, -1.5015, 1.5103], [13.4634, -1.4986, 4.5207], [13.4642, -1.4821, 7.5133], [13.4358, 1.5013, 1.5003], [13.4747, 1.4982, 4.484], [13.5093, 1.5165, 7.4723], [13.474, 4.4931, 1.4732], [13.4798, 4.4989, 4.3764], [13.4938, 4.513, 7.5002], [13.4635, 7.4823, 4.4601], [22.4197, -1.5014, 7.4705], [16.4796, -4.4975, 7.5133], [16.4745, -1.4872, 4.5407], [16.4692, -1.4925, 7.5001], [16.4734, 1.4053, 1.4282], [16.472, 1.4874, 4.4803], [16.4687, 1.4862, 7.4823], [16.4631, 4.4826, 4.4601], [16.4602, 4.458, 7.4706], [16.3111, 7.3302, 7.1025], [19.4479, -1.493, 7.4824], [19.4584, 1.4967, 4.5251], [19.4428, 1.4812, 7.4926], [19.463, 4.4549, 7.4806], [22.4166, 1.5013, 7.4806], [0.7035, 0.7035, -0.0015], [2.988, -2.9751, 0.0], [3.0338, 0.101, -0.0001], [3.0221, -0.0123, 3.0009], [3.0326, 3.0325, 0.0], [6.0057, -5.9929, 0.0], [5.9909, -2.99, 0.0], [5.9939, -2.987, 2.9495], [6.0104, 0.0015, 0.0], [5.9906, 0.0005, 2.9798], [5.9444, 0.0174, 5.9458], [5.9965, 2.9902, 0.0], [6.0068, 2.9862, 3.0167], [5.9995, 5.9995, 0.0001], [9.082, -5.947, -0.0001], [8.9686, -5.9588, 3.0009], [8.9824, -2.9705, 0.0], [8.9814, -2.9903, 2.9798], [8.9983, -3.0365, 5.9458], [8.9674, -0.0134, 0.0], [8.9729, -0.008, 2.9789], [9.0232, 0.0423, 5.9872], [8.9729, 2.9153, 0.0], [8.9799, 2.977, 3.0032], [8.9686, 3.0221, 5.9798], [9.0198, 5.7477, 0.0001], [8.9983, 5.9442, 3.0351], [12.0725, -5.8892, 3.0923], [11.9681, -5.9936, 6.0202], [11.9711, -2.9843, 0.0], [11.9671, -2.9741, 3.0166], [11.9622, -2.984, 6.0184], [11.8962, -0.0079, 0.0], [11.9578, -0.001, 3.0032], [12.003, -0.0123, 5.9798], [11.9732, 2.9923, 0.0], [11.9682, 2.9873, 2.9604], [12.0731, 3.0922, 5.888], [11.9622, 5.9969, 2.9623], [11.9672, 6.0069, 5.9641], [14.9776, -5.9995, 6.0184], [14.8941, -3.0675, 3.0927], [14.9746, -2.9871, 6.0313], [14.7286, 0.0389, 0.0001], [14.925, 0.0174, 3.0351], [14.9714, 0.0005, 6.001], [14.9778, 2.9813, 2.9623], [14.9878, 2.9863, 5.9641], [14.8944, 5.9135, 5.8883], [17.9622, -2.9903, 6.001], [18.0035, 0.0418, 2.9943], [17.9537, -0.008, 6.002], [17.9607, 2.977, 5.9776], [20.9386, -0.001, 5.9776], [-0.8068, -0.8069, 0.0005]]}}, {"defect": "Al interstitial", "stoichiometric": {"effective formation energy, eV": {"PBEsol": 8.72}, "log10 of its share of the sites at 400 °C": {"PBEsol": -59.7}}, "0.2 at.% more Al": {"effective formation energy, eV": {"PBEsol": 8.61}, "log10 of its share of the sites at 400 °C": {"PBEsol": -59.0}}, "0.2 at.% more Ir": {"effective formation energy, eV": {"PBEsol": 8.83}, "log10 of its share of the sites at 400 °C": {"PBEsol": -60.3}}, "r²SCAN relaxation volume": 26.8, "in r²SCAN": {"parts": [{"part": "Al interstitial", "neighbours": {"Al": "1 at 2.21, 2 at 2.46", "Ir": "2 at 2.23, 4 at 2.71"}}], "dumbbell": "Al and Al share Al's site, 2.21 Å apart along about ⟨01-1⟩.", "other atoms far off any site, with that distance": [["Al", 1.1]]}}, {"defect": "Ir interstitial", "stoichiometric": {"effective formation energy, eV": {"PBEsol": 7.83}, "log10 of its share of the sites at 400 °C": {"PBEsol": -52.6}}, "0.2 at.% more Al": {"effective formation energy, eV": {"PBEsol": 7.94}, "log10 of its share of the sites at 400 °C": {"PBEsol": -53.3}}, "0.2 at.% more Ir": {"effective formation energy, eV": {"PBEsol": 7.72}, "log10 of its share of the sites at 400 °C": {"PBEsol": -51.9}}, "r²SCAN relaxation volume": 31.2, "in r²SCAN": {"parts": [{"part": "Ir interstitial", "neighbours": {"Al": "2 at 2.23, 4 at 2.75", "Ir": "1 at 2.28, 2 at 2.54"}, "Bader charge": -1.84, "Bader volume": 19.7}], "dumbbell": "Ir and Ir share Ir's site, 2.28 Å apart along about ⟨101⟩.", "other atoms far off any site, with that distance": [["Ir", 1.14]]}, "structure": {"elements, in order": "Al54Ir55", "positions": [[10.6242, -7.0965, 1.6433], [4.5183, -1.5052, 1.5004], [4.5185, 1.5051, 1.5005], [13.4713, -7.5221, 4.4904], [13.4746, -4.4817, 1.5017], [7.4856, -4.4824, 1.4951], [7.4915, -1.492, 1.4892], [7.4801, -1.5053, 4.4622], [7.4916, 1.4918, 1.4892], [7.4803, 1.5049, 4.4623], [16.3193, -7.0973, 7.3379], [7.4857, 4.4822, 1.4951], [16.46, -4.4819, 4.4871], [16.5144, -1.4493, 1.4478], [10.4725, -4.4318, 1.4916], [10.4827, -4.4818, 4.4937], [10.4671, -1.4812, 1.4865], [10.4856, -1.4948, 4.466], [10.4284, -1.4491, 7.533], [10.4671, 1.481, 1.4865], [10.4855, 1.4945, 4.466], [10.4286, 1.4489, 7.5333], [10.4723, 4.4318, 1.4913], [10.4825, 4.4817, 4.4935], [19.4568, -4.4823, 7.4854], [10.6235, 7.0969, 1.6424], [19.4621, -1.505, 4.5182], [13.4715, -4.3967, 4.4905], [13.4682, -4.482, 7.4791], [13.4467, -1.495, 1.505], [13.4712, -1.4804, 4.4904], [13.4958, -1.4949, 7.4758], [13.4467, 1.4946, 1.5049], [13.4711, 1.4802, 4.4903], [13.4958, 1.4948, 7.4756], [13.4744, 4.4816, 1.5015], [13.471, 4.3965, 4.4901], [13.4679, 4.4818, 7.479], [13.4711, 7.5219, 4.4902], [22.424, -1.5052, 7.4802], [16.4703, -4.432, 7.4891], [16.4568, -1.4949, 4.5148], [16.4752, -1.4812, 7.4943], [16.5142, 1.4491, 1.4476], [16.4566, 1.4949, 4.5148], [16.4752, 1.4811, 7.4942], [16.4598, 4.4816, 4.487], [16.47, 4.4317, 7.4891], [16.3187, 7.0967, 7.3374], [19.4508, -1.492, 7.4915], [19.4623, 1.5052, 4.5186], [19.4508, 1.4918, 7.4916], [19.4568, 4.4821, 7.4855], [22.4242, 1.5047, 7.4804], [3.0326, -3.0268, -0.0247], [3.1975, 0.0001, -0.0382], [2.9622, 0.0002, 2.9623], [3.0327, 3.0267, -0.0245], [5.9485, -5.9546, 0.0243], [5.9948, -2.9878, 0.0016], [5.9957, -3.0032, 2.9848], [6.0472, 0.0, 0.0014], [5.9905, -0.0001, 2.9901], [6.0185, -0.0002, 6.0185], [5.9948, 2.9877, 0.0017], [5.996, 3.003, 2.985], [5.9484, 5.9542, 0.0242], [8.9808, -5.9154, -0.0003], [8.9564, -5.9542, 3.0327], [8.9808, -2.9579, 0.0], [8.979, -2.9878, 2.986], [9.0054, -3.0267, 5.948], [8.9808, -0.0001, -0.0001], [8.9792, -0.0002, 2.9336], [9.0184, -0.0003, 5.7837], [8.9808, 2.9577, 0.0], [8.9792, 2.9875, 2.9859], [9.0055, 3.0264, 5.948], [8.9806, 5.9153, -0.0004], [8.9564, 5.9542, 3.0325], [12.0536, -5.9066, 3.0727], [11.9659, -5.9778, 5.9959], [11.9669, -2.9877, -0.0018], [11.9682, -2.9656, 2.9874], [11.9681, -2.9722, 5.9937], [11.9144, -0.0001, -0.0015], [11.9725, -0.0001, 2.9918], [11.9776, -0.0001, 5.9838], [11.9669, 2.9875, -0.0018], [11.968, 2.9654, 2.9872], [11.9679, 2.972, 5.9936], [12.0531, 5.9068, 3.0722], [11.9656, 5.9776, 5.9957], [14.8894, -5.9073, 5.9084], [14.9746, -2.9722, 2.987], [14.9744, -2.9657, 5.9934], [14.7646, -0.0004, 0.0383], [14.9645, -0.0001, 2.9969], [14.9699, -0.0001, 5.9888], [14.9744, 2.972, 2.9869], [14.9742, 2.9655, 5.9934], [14.889, 5.9067, 5.9081], [17.9633, -2.9877, 5.9947], [17.9236, 0.0004, 3.1973], [17.9633, 0.0, 6.0471], [17.9633, 2.9876, 5.9947], [20.952, -0.0001, 5.9905], [0.8052, 0.0007, 0.805], [-0.8045, -0.0007, -0.8042]]}}], "doubts": ["Some of these results are doubtful; see the notes after them."], "notes_on_the_results": {"doubts": ["In r²SCAN and RPBE one defect would take over 5% of the sites (stoichiometric) at some temperature up to 400 °C, so the dilute model gives no values there.", "In r²SCAN and RPBE one defect would take over 5% of the sites (0.2 at.% more Al) at some temperature up to 400 °C, so the dilute model gives no values there.", "In r²SCAN and RPBE one defect would take over 5% of the sites (0.2 at.% more Ir) at some temperature up to 400 °C, so the dilute model gives no values there."]}, "run_times": ["r²SCAN relaxation of the crystal, and its stresses in each functional, in our DFT code (2 atoms): 17 s on 16 vCPUs (AMD EPYC).", "r²SCAN relaxation in our DFT code (108 atoms): 9 s on 16 vCPUs (AMD EPYC).", "r²SCAN single point, with a search for lower electronic states, in our DFT code, 7 runs (107 to 109 atoms): 24 to 37 s each on one H200.", "PBEsol single point, with a search for lower electronic states, in our DFT code, 8 runs (107 to 109 atoms): 12 to 19 s each on one H200.", "RPBE single point, with a search for lower electronic states, in our DFT code, 7 runs (107 to 109 atoms): 12 to 21 s each on one H200.", "r²SCAN vibrations in our DFT code, 7 runs (107 to 109 atoms): 11 to 257 s each on one H200.", "r²SCAN vibrations in our DFT code (108 atoms): 11 s on one H100.", "search for forms on a learned potential, 6 runs (107 to 109 atoms): 25 to 95 s each on 16 vCPUs (AMD EPYC, Intel Xeon).", "r²SCAN single points on proposed structures in our DFT code, 6 runs (107 to 109 atoms): 8 to 13 s each on one H200.", "r²SCAN relaxation in our DFT code, 7 runs (107 to 109 atoms): 8 to 15 s each on one H200.", "RPBE single point, with a search for lower electronic states, in our DFT code (107 atoms): 14 s on one H100.", "r²SCAN single point, with a search for lower electronic states, in our DFT code (109 atoms): 21 s on one H100."]}